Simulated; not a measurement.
{"series": "Al in place of Cu at the dislocations of Cu", "what_changes": "the dislocation", "about": "These values are gathered from the members' own records, and the series may have further members that aren't given here. A pair of members is compared in the methods that have both. The methods disagree on it if two put it in opposite orders, each by more than any stated margin, and it's otherwise too close to tell if one is within that margin. Signs are counted likewise. A percentage is null where the mean size is within the margin. Agreement between methods doesn't show that they're right.", "quantities": [{"quantity": "the binding energy at the best place found, in eV (positive for attraction)", "methods_and_checks": ["Plane-wave PAW DFT, on periodic arrays of dislocations 1 to 4 nm apart. PBEsol relaxed the structures, or RPBE those of Fe, Co and Ni, and the other methods are single points. This kind of calculation narrowly missed its check against measurements. r²SCAN gave 9 of 13 bindings within a factor of 1.5 (median error 18%), while H in Al, N in Fe, O in Ta and Ag in Al were 36 to 70% too weak. Differences between like cases had 13 of 16 signs right, but a median error of 53%, where 50% was allowed. That covers only the hosts Al, Fe, Ni, Cu, Ag, Ta and W."], "members": [{"member": "1/2⟨110⟩ 60° dislocation", "PBEsol": 0.12, "r²SCAN": 0.1, "RPBE": 0.04}, {"member": "1/2⟨110⟩ edge dislocation", "PBEsol": 0.13, "r²SCAN": 0.12, "RPBE": 0.09}], "agreement": {"margin": 0.03, "all methods": {"on_each_member's_sign": {"agree": 2, "disagree": 0}, "on_each_pair's_order": {"agree": 0, "disagree": 0, "too_close_to_tell": 1}}, "r²SCAN against PBEsol": {"on_each_member's_sign": {"agree": 2, "disagree": 0}, "on_each_pair's_order": {"agree": 0, "disagree": 0, "too_close_to_tell": 1}, "mean_difference": -0.015, "mean_absolute_difference_as_percent_of_the_mean_size": 12.0, "mean_absolute_difference_in_changes_between_members_as_percent_of_their_mean_size": null}, "RPBE against PBEsol": {"on_each_member's_sign": {"agree": 2, "disagree": 0}, "on_each_pair's_order": {"agree": 0, "disagree": 0, "too_close_to_tell": 1}, "mean_difference": -0.06, "mean_absolute_difference_as_percent_of_the_mean_size": 48.0, "mean_absolute_difference_in_changes_between_members_as_percent_of_their_mean_size": null}}}]}